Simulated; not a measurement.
{"material": "Pm-3m ScAl₃(111) on P-1 CaGe₂O₅(100)", "family": "metals on semiconductors and insulators", "design": {"substrate": "CaGe2O5", "film": "ScAl3", "fit": 1}, "method": "One abrupt interface between two stoichiometric slabs in vacuum, at 0 K, with the film strained to the substrate. Indices are on the axes of each space group's standard setting. Each crystal was relaxed beforehand in r²SCAN+rVV10 in VASP. The learned potential PET-MAD ranked its faces and endings, and with D3 chose the arrangement, and but for magnetic metals and some other magnets set the film's thinning and inner displacements and each slab's far face, which DFT holds as they are. r²SCAN+rVV10 in our DFT code (PAW, 480 eV, dipole correction) relaxed up to 6 Å on each side of the interface, and the same atoms of each slab alone, for up to three pairs of endings. The values are those of the pair with the highest work of separation less the cost of its two cuts, which is the potential's less what the bare slabs gain in DFT. Band edges are those of the unstrained bulk crystals in HSE06, plus any spin–orbit shift from r²SCAN in VASP, lined up by the atoms' potentials in each slab's middle, and followed to the interface along any field there.", "check_against_measurements": {"summary": "The barriers were compared with published measurements on 249 pairs, whatever face was measured and with a pair's two barriers related by its measured gap, and were 0.45 eV off for electrons and 0.53 for holes (root mean square), with the largest misses on wide gaps. Their differences between two substrates under one metal beat predicting none, though for electrons only narrowly without the gaps of over 5 eV, but those between two metals on one substrate didn't: they were 0.44 eV off against 0.38, though 70% of those measured at 0.2 eV or more had the right sign. The works were compared with those of 62 pairs, mostly from liquid drops on ceramics or glass and then raised by 28% (the median by which the solid metals' calculated surface energies exceed their liquids' measured surface tensions), and were 0.76 J/m² too high on average, most of all on nitrides, SiC and diamond, and their differences were worse than predicting none (1.04 against 0.54 J/m²). The dipole is unchecked. Where two metals' barriers were calculated to differ by 0.65 eV or more, the measured difference was typically a third of that, so a ranking of metals is the calculation's, and may not hold in real contacts. The 25 electron barriers that were calculated at 0.6 eV or less, with 1.5 eV or more for holes, were 0.5 eV too low on average. About a fifth of the library was added after this comparison: most of its magnets, ordered alloys and semimetals, every crystal of over 24 atoms, and those with Pr, Nd or a noble gas. Eleven electron barriers with those metals, seven of them Cr's, were then 0.77 eV off, or 0.43 without Cr on BN, which was 2.2 eV too low. Three more were stopped unfinished.", "properties": {"electron barrier": {"bar": "missed, with an error in a change of substrate of 0.63 eV, against a bar of 0.40 and 1.31 for predicting no change", "least_change_taken_as_resolved": "0.65 eV"}, "hole barrier": {"bar": "missed, with an error in a change of substrate of 0.80 eV, against a bar of 0.40 and 1.71 for predicting no change", "least_change_taken_as_resolved": "0.8 eV"}}, "failed": {"a barrier's change between two metals on one substrate": "an error of 0.44 eV, against a bar of 0.40 and 0.38 for predicting no change", "work of separation": "an error in a change of 1.04 J/m², against a bar of 0.45 and 0.54 for predicting no change"}}, "known_limit": "Against measurements of liquid metals on crystals with a gap, this method's works of separation did worse than predicting no change. They are those of ideal, clean faces, and can be many times the measured ones, above all on diamond, SiC and nitrides.", "warnings": ["Nothing tests how far the two crystals would react in time, or whether this interface could be grown. Other faces, endings or oxygen contents can give very different values."], "caution": "Some of these results are doubtful; see the notes after them.", "substrate": {"formula": "CaGe2O5", "space_group": "P-1", "lattice_lengths_A": [5.413, 5.526, 6.858], "face": "(100)", "cells_in_the_ending": 1, "outer_planes_before_relaxing": "GeO₂, O₂ at 1.2 Å, Ge₂ at 1.5 Å, O₂ at 1.9 Å", "on_the_relaxed_bare_face": "each element's outermost atom lies at a depth of 0.0 Å for O, 0.9 Å for Ge and 3.3 Å for Ca", "hse06_gap_eV": 4.67, "r2scan_rvv10_gap_without_spin_orbit_coupling_eV": 3.48, "spin_orbit_coupling_included": true, "bare_ionisation_energy_eV": 9.75, "bare_electron_affinity_eV": 5.08}, "film": {"formula": "ScAl3", "space_group": "Pm-3m", "lattice_lengths_A": [4.079, 4.079, 4.079], "face": "(111)", "cells_in_the_ending": 1, "outer_planes_before_relaxing": "ScAl₃, ScAl₃ at 2.4 Å", "on_the_relaxed_bare_face": "each element's outermost atom lies at a depth of 0.0 Å for Al and 0.2 Å for Sc", "note": "The lattice lengths are the unstrained crystal's, and the bare levels the strained film's.", "bare_work_function_eV": 4.42}, "fit": "4 cells of ScAl₃(111) on 3 of CaGe₂O₅(100), with [10-1] along [010], in 109.9 Å² and 272 atoms; the film is strained by −0.4% and −4.3% in the plane and +1.1% along its normal", "values": {"electron_barrier_eV": 0.32, "hole_barrier_eV": 4.35, "work_of_separation_J_per_m2": 1.7, "shortest_distance_across_A": 1.83, "interface_dipole_eV": -0.98}, "standard_errors": {"electron_barrier_eV": 0.2, "hole_barrier_eV": 0.2, "interface_dipole_eV": 0.2}, "definitions": {"electron_barrier_eV": "The substrate's conduction edge less the Fermi level.", "hole_barrier_eV": "The Fermi level less the substrate's valence edge.", "work_of_separation_J_per_m2": "The energy to part the interface into two relaxed slabs, with the film still strained.", "shortest_distance_across_A": "The shortest distance between an atom of the substrate and one of the film.", "interface_dipole_eV": "How far joining raises the film's levels against the substrate's, from where a common vacuum level puts them.", "standard_errors": "Rough allowances for tied endings, a field in a slab, charge in r²SCAN's bands or a semimetal's gap on the k-mesh. They aren't statistical, and leave out the method's own error."}, "search": ["the learned potential PET-MAD, with D3's dispersion, relaxed 48 placings of 3 pairs of endings, and has a work of separation of 1.85 J/m² for this one", "CaGe₂O₅ ends, before relaxing and in one cell of its face, in GeO₂, O₂ at 1.2 Å, Ge₂ at 1.5 Å, O₂ at 1.9 Å", "ScAl₃ ends, before relaxing and in one cell of its face, in ScAl₃, ScAl₃ at 2.4 Å"], "other_endings": ["in the same DFT with CaGe₂O₅ ending in O, CaGeO at 1.5 Å, O at 1.8 Å, O₂ at 2.7 Å, which ranks 0.62 J/m² behind: electron barrier 0.05 eV, hole barrier 4.62 eV, dipole +0.33 eV and work of separation 0.92 J/m², with a bare ionisation energy of 8.71 eV for CaGe₂O₅ and Al–O nearest across (its joined cell's furthest atom, of O, moved 0.58 Å; less sure, for charge in r²SCAN's own bands)", "in the same DFT with CaGe₂O₅ ending in CaO, CaO at 1.5 Å, GeO₂ at 1.8 Å, O₂ at 2.9 Å, which ranks 0.83 J/m² behind: electron barrier 1.64 eV, hole barrier 3.03 eV, dipole +2.14 eV and work of separation 0.89 J/m², with a bare ionisation energy of 5.32 eV for CaGe₂O₅ and Al–O nearest across (its joined cell's furthest atom, of Ca, moved 0.85 Å)"], "bonding": "shortest distance across 1.83 Å (Al–O, the film's atom first); contacts within 1.17 times their covalent radii and 0.7 Å of both atoms' shortest: Al–O 4.6 per nm² at 1.83–1.97 Å, Sc–O 6.4 per nm² at 2.01–2.63 Å, Al–Ge 3.6 per nm² at 2.34–2.79 Å, Sc–Ge 1.8 per nm² at 2.67–2.73 Å", "structure": {"cell_A": [[5.526, 0.0, 0.0], [0.232, 19.881, 0.0], [0.0, 0.0, 44.8]], "symbols": "Ca O O Ca Ge O O O O Ge Ge O O O O Ge Ca O O Ca Ge O O O O Ge Ge O O O O Ge Ca O O Ca Ge O O O O Ge Ge O O O O Ge Ca O O Ca Ge O O O O Ge Ge O O O O Ge Ca O O Ca Ge O O O O Ge Ge O O O O Ge Ca O O Ca Ge O O O O Ge Ge O O O O Ge Ca O O Ca Ge O O O O Ge Ge O O O O Ge Ca O O Ca Ge O O O O Ge Ge O O O O Ge Ca O O Ca Ge O O O O Ge Ge O O O O Ge Ca O O Ca Ge O O O O Ge Ge O O O O Ge Ca O O Ca Ge O O O O Ge Ge O O O O Ge Ca O O Ca Ge O O O O Ge Ge O O O O Ge Sc Al Al Al Sc Al Al Al Sc Al Al Al Sc Al Al Al Sc Al Al Al Sc Al Al Al Sc Al Al Al Sc Al Al Al Sc Al Al Al Sc Al Al Al Sc Al Al Al Sc Al Al Al Sc Al Al Al Sc Al Al Al Sc Al Al Al Sc Al Al Al Sc Al Al Al Sc Al Al Al Sc Al Al Al Sc Al Al Al", "substrate_atoms": 192, "positions_from_the_learned_potential_A": [[3.74, 6.76, 7.1], [2.21, 0.67, 6.95], [5.12, 1.97, 8.09], [1.77, 2.8, 8.28], [0.86, 6.37, 8.37], [2.29, 5.34, 8.28], [4.98, 5.34, 8.57], [2.87, 1.0, 9.58], [3.49, 3.45, 9.64], [4.55, 1.95, 9.83], [3.62, 5.21, 9.93], [5.48, 0.38, 10.17], [0.67, 2.81, 10.32], [2.18, 5.18, 11.19], [4.88, 5.11, 11.39], [0.8, 4.13, 11.46], [1.72, 0.93, 11.59], [3.97, 2.08, 11.77], [1.18, 3.32, 12.98], [3.4, 4.5, 13.17], [4.32, 1.3, 13.31], [0.23, 0.31, 13.36], [2.91, 0.29, 13.57], [4.45, 2.62, 14.46], [5.18, 5.02, 14.51], [0.59, 3.5, 14.85], [1.47, 0.18, 14.85], [1.52, 1.97, 15.19], [2.25, 4.38, 15.23], [0.04, 0.08, 16.12], [2.72, 0.06, 16.34], [2.39, 5.69, 16.38], [3.31, 2.5, 16.52], [5.53, 3.67, 16.71], [2.76, 4.89, 17.91], [4.98, 6.06, 18.1], [0.38, 2.87, 18.24], [1.81, 1.87, 18.29], [4.49, 1.86, 18.5], [0.51, 4.18, 19.4], [1.24, 6.58, 19.44], [2.18, 5.06, 19.78], [3.06, 1.75, 19.78], [3.11, 3.54, 20.12], [3.84, 5.94, 20.16], [1.66, 1.65, 21.1], [4.34, 1.64, 21.3], [0.25, 0.65, 21.27], [4.88, 4.06, 21.48], [1.57, 5.2, 21.7], [4.32, 6.45, 22.77], [2.88, 1.09, 23.07], [1.92, 4.46, 23.28], [3.36, 3.46, 23.42], [0.44, 3.55, 23.57], [2.13, 5.85, 24.31], [4.51, 1.6, 24.84], [0.02, 0.14, 24.55], [4.66, 3.47, 24.92], [4.61, 5.25, 25.27], [1.55, 1.22, 24.84], [3.29, 3.28, 26.35], [0.39, 3.25, 26.44], [1.86, 2.07, 26.36], [1.98, 13.39, 7.1], [0.45, 7.3, 6.95], [3.36, 8.59, 8.09], [5.54, 9.42, 8.28], [4.62, 13.0, 8.37], [0.53, 11.96, 8.28], [3.21, 11.96, 8.57], [1.11, 7.63, 9.58], [1.72, 10.08, 9.64], [2.78, 8.57, 9.83], [1.86, 11.84, 9.93], [3.71, 7.0, 10.17], [4.43, 9.44, 10.32], [0.42, 11.8, 11.19], [3.12, 11.73, 11.39], [4.56, 10.76, 11.46], [5.48, 7.56, 11.59], [2.2, 8.71, 11.77], [4.94, 9.95, 12.98], [1.63, 11.12, 13.17], [2.55, 7.93, 13.31], [3.99, 6.93, 13.36], [1.14, 6.92, 13.57], [2.69, 9.24, 14.46], [3.42, 11.65, 14.51], [4.35, 10.12, 14.85], [5.23, 6.81, 14.85], [5.28, 8.6, 15.19], [0.49, 11.0, 15.23], [3.8, 6.7, 16.12], [0.95, 6.69, 16.34], [0.63, 12.32, 16.38], [1.54, 9.12, 16.52], [3.76, 10.3, 16.71], [1.0, 11.51, 17.91], [3.22, 12.69, 18.1], [4.14, 9.49, 18.24], [5.57, 8.5, 18.29], [2.73, 8.48, 18.5], [4.27, 10.81, 19.4], [5.0, 13.21, 19.44], [0.41, 11.69, 19.78], [1.29, 8.38, 19.78], [1.34, 10.17, 20.12], [2.07, 12.57, 20.16], [5.39, 8.3, 21.08], [2.55, 8.26, 21.28], [3.98, 7.28, 21.24], [3.12, 10.7, 21.44], [5.32, 11.87, 21.71], [2.53, 12.99, 22.75], [1.07, 7.57, 22.96], [0.16, 11.0, 23.2], [1.64, 10.08, 23.2], [4.2, 10.12, 23.55], [0.37, 12.28, 24.44], [2.64, 8.14, 24.69], [3.83, 6.65, 24.53], [2.76, 10.04, 24.82], [2.95, 11.88, 25.22], [5.26, 7.75, 24.84], [1.1, 9.89, 25.74], [3.86, 9.87, 26.34], [0.99, 8.01, 26.09], [5.51, 0.13, 7.1], [4.21, 13.93, 6.95], [1.59, 15.22, 8.09], [3.77, 16.05, 8.28], [2.86, 19.63, 8.37], [4.29, 18.59, 8.28], [1.45, 18.59, 8.57], [4.87, 14.25, 9.58], [5.48, 16.71, 9.64], [1.02, 15.2, 9.83], [5.62, 18.47, 9.93], [1.95, 13.63, 10.17], [2.67, 16.07, 10.32], [4.18, 18.43, 11.19], [1.35, 18.36, 11.39], [2.8, 17.38, 11.46], [3.71, 14.19, 11.59], [0.44, 15.34, 11.77], [3.18, 16.57, 12.98], [5.39, 17.75, 13.17], [0.79, 14.56, 13.31], [2.22, 13.56, 13.36], [4.91, 13.55, 13.57], [0.92, 15.87, 14.46], [1.65, 18.27, 14.51], [2.59, 16.75, 14.85], [3.47, 13.44, 14.85], [3.52, 15.23, 15.19], [4.25, 17.63, 15.23], [2.03, 13.33, 16.12], [4.71, 13.31, 16.34], [4.39, 18.95, 16.38], [5.31, 15.75, 16.52], [2.0, 16.93, 16.71], [4.76, 18.14, 17.91], [1.45, 19.32, 18.1], [2.37, 16.12, 18.24], [3.81, 15.13, 18.29], [0.97, 15.11, 18.5], [2.51, 17.44, 19.4], [3.24, 19.84, 19.44], [4.17, 18.32, 19.78], [5.05, 15.0, 19.78], [5.11, 16.79, 20.12], [0.31, 19.2, 20.16], [3.66, 14.89, 21.11], [0.81, 14.91, 21.29], [2.23, 13.91, 21.24], [1.34, 17.34, 21.46], [3.58, 18.42, 21.67], [0.84, 19.72, 22.83], [4.9, 14.22, 22.99], [3.87, 17.76, 23.29], [5.29, 16.71, 23.43], [2.33, 16.96, 23.57], [4.11, 19.19, 24.25], [1.01, 14.71, 24.52], [2.11, 13.29, 24.48], [1.03, 16.57, 24.88], [0.86, 18.65, 25.55], [3.58, 14.36, 24.77], [5.12, 16.37, 26.14], [2.31, 16.49, 26.18], [3.68, 15.25, 26.29], [2.21, 13.26, 37.74], [0.84, 15.73, 37.84], [4.97, 13.29, 37.82], [3.62, 15.74, 37.85], [2.24, 16.6, 35.35], [3.6, 14.12, 35.41], [5.0, 16.58, 35.41], [0.83, 14.11, 35.41], [4.98, 14.95, 33.02], [0.81, 12.46, 33.02], [2.22, 14.95, 33.02], [3.57, 12.46, 33.02], [2.23, 13.35, 30.75], [0.88, 15.78, 30.66], [5.0, 13.26, 30.63], [3.67, 15.75, 30.66], [2.32, 16.47, 28.34], [3.7, 13.68, 28.3], [5.16, 16.55, 28.11], [0.79, 13.97, 28.32], [4.91, 8.29, 37.74], [3.55, 10.76, 37.84], [2.15, 8.32, 37.82], [0.8, 10.77, 37.85], [4.94, 11.63, 35.35], [0.78, 9.15, 35.41], [2.18, 11.61, 35.41], [3.53, 9.14, 35.41], [2.16, 9.98, 33.02], [3.51, 7.49, 33.02], [4.92, 9.98, 33.02], [0.75, 7.49, 33.02], [4.85, 8.36, 30.63], [3.57, 10.87, 30.45], [2.09, 8.39, 30.7], [0.79, 10.9, 30.7], [5.14, 11.4, 26.25], [0.76, 9.43, 28.49], [2.0, 11.68, 28.34], [3.49, 9.27, 28.04], [2.09, 3.32, 37.74], [0.73, 5.79, 37.84], [4.86, 3.35, 37.82], [3.51, 5.8, 37.85], [2.12, 6.66, 35.35], [3.48, 4.18, 35.41], [4.89, 6.64, 35.41], [0.71, 4.17, 35.41], [4.87, 5.01, 33.02], [0.69, 2.52, 33.02], [2.1, 5.01, 33.02], [3.46, 2.52, 33.02], [2.01, 3.35, 30.54], [0.65, 5.86, 30.65], [4.77, 3.42, 30.41], [3.4, 5.87, 30.64], [1.93, 6.84, 28.38], [3.27, 4.36, 27.97], [4.67, 6.63, 28.24], [0.55, 4.36, 28.01], [5.03, 18.23, 37.74], [3.43, 0.82, 37.84], [2.27, 18.26, 37.82], [0.69, 0.83, 37.85], [4.83, 1.69, 35.35], [0.89, 19.09, 35.41], [2.07, 1.67, 35.41], [3.65, 19.08, 35.41], [2.05, 0.04, 33.02], [3.63, 17.43, 33.02], [4.81, 0.04, 33.02], [0.87, 17.43, 33.02], [5.05, 18.21, 30.62], [3.45, 0.84, 30.61], [2.29, 18.29, 30.6], [0.57, 0.88, 30.7], [4.67, 1.78, 28.03], [0.85, 18.91, 27.42], [1.89, 1.11, 28.52], [3.68, 18.99, 28.17]], "relaxed_positions_A": [[3.74, 6.76, 7.1], [2.21, 0.67, 6.95], [5.12, 1.97, 8.09], [1.77, 2.8, 8.28], [0.86, 6.37, 8.37], [2.29, 5.34, 8.28], [4.98, 5.34, 8.57], [2.87, 1.0, 9.58], [3.49, 3.45, 9.64], [4.55, 1.95, 9.83], [3.62, 5.21, 9.93], [5.48, 0.38, 10.17], [0.67, 2.81, 10.32], [2.18, 5.18, 11.19], [4.88, 5.11, 11.39], [0.8, 4.13, 11.46], [1.72, 0.93, 11.59], [3.97, 2.08, 11.77], [1.18, 3.32, 12.98], [3.4, 4.5, 13.17], [4.32, 1.3, 13.31], [0.23, 0.31, 13.36], [2.91, 0.29, 13.57], [4.45, 2.62, 14.46], [5.18, 5.02, 14.51], [0.59, 3.5, 14.85], [1.47, 0.18, 14.85], [1.52, 1.97, 15.19], [2.25, 4.38, 15.23], [0.04, 0.08, 16.12], [2.72, 0.06, 16.34], [2.39, 5.69, 16.38], [3.31, 2.5, 16.52], [5.53, 3.67, 16.71], [2.76, 4.89, 17.91], [4.98, 6.06, 18.1], [0.38, 2.87, 18.24], [1.81, 1.87, 18.29], [4.49, 1.86, 18.5], [0.51, 4.18, 19.4], [1.24, 6.58, 19.44], [2.18, 5.06, 19.78], [3.06, 1.75, 19.78], [3.11, 3.54, 20.12], [3.84, 5.94, 20.16], [1.65, 1.65, 21.07], [4.34, 1.65, 21.28], [0.24, 0.65, 21.28], [4.87, 4.08, 21.51], [1.58, 5.18, 21.66], [4.35, 6.47, 22.77], [2.87, 1.12, 23.09], [1.93, 4.48, 23.27], [3.37, 3.47, 23.38], [0.46, 3.56, 23.54], [2.14, 5.88, 24.27], [4.51, 1.62, 24.73], [0.03, 0.15, 24.56], [4.67, 3.47, 24.91], [4.64, 5.24, 25.22], [1.55, 1.22, 24.86], [3.3, 3.27, 26.31], [0.38, 3.24, 26.42], [1.87, 2.04, 26.39], [1.98, 13.39, 7.1], [0.45, 7.3, 6.95], [3.36, 8.59, 8.09], [5.54, 9.42, 8.28], [4.62, 13.0, 8.37], [0.53, 11.96, 8.28], [3.21, 11.96, 8.57], [1.11, 7.63, 9.58], [1.72, 10.08, 9.64], [2.78, 8.57, 9.83], [1.86, 11.84, 9.93], [3.71, 7.0, 10.17], [4.43, 9.44, 10.32], [0.42, 11.8, 11.19], [3.12, 11.73, 11.39], [4.56, 10.76, 11.46], [5.48, 7.56, 11.59], [2.2, 8.71, 11.77], [4.94, 9.95, 12.98], [1.63, 11.12, 13.17], [2.55, 7.93, 13.31], [3.99, 6.93, 13.36], [1.14, 6.92, 13.57], [2.69, 9.24, 14.46], [3.42, 11.65, 14.51], [4.35, 10.12, 14.85], [5.23, 6.81, 14.85], [5.28, 8.6, 15.19], [0.49, 11.0, 15.23], [3.8, 6.7, 16.12], [0.95, 6.69, 16.34], [0.63, 12.32, 16.38], [1.54, 9.12, 16.52], [3.76, 10.3, 16.71], [1.0, 11.51, 17.91], [3.22, 12.69, 18.1], [4.14, 9.49, 18.24], [5.57, 8.5, 18.29], [2.73, 8.48, 18.5], [4.27, 10.81, 19.4], [5.0, 13.21, 19.44], [0.41, 11.69, 19.78], [1.29, 8.38, 19.78], [1.34, 10.17, 20.12], [2.07, 12.57, 20.16], [5.39, 8.29, 21.05], [2.55, 8.26, 21.26], [3.98, 7.28, 21.26], [3.12, 10.71, 21.47], [5.34, 11.86, 21.68], [2.54, 13.01, 22.74], [1.07, 7.62, 23.0], [0.17, 11.0, 23.2], [1.65, 10.09, 23.17], [4.21, 10.12, 23.5], [0.37, 12.3, 24.42], [2.68, 8.17, 24.62], [3.84, 6.68, 24.55], [2.77, 10.03, 24.82], [2.97, 11.86, 25.14], [5.29, 7.75, 24.86], [1.11, 9.88, 25.7], [3.87, 9.88, 26.33], [1.01, 7.98, 26.15], [5.51, 0.13, 7.1], [4.21, 13.93, 6.95], [1.59, 15.22, 8.09], [3.77, 16.05, 8.28], [2.86, 19.63, 8.37], [4.29, 18.59, 8.28], [1.45, 18.59, 8.57], [4.87, 14.25, 9.58], [5.48, 16.71, 9.64], [1.02, 15.2, 9.83], [5.62, 18.47, 9.93], [1.95, 13.63, 10.17], [2.67, 16.07, 10.32], [4.18, 18.43, 11.19], [1.35, 18.36, 11.39], [2.8, 17.38, 11.46], [3.71, 14.19, 11.59], [0.44, 15.34, 11.77], [3.18, 16.57, 12.98], [5.39, 17.75, 13.17], [0.79, 14.56, 13.31], [2.22, 13.56, 13.36], [4.91, 13.55, 13.57], [0.92, 15.87, 14.46], [1.65, 18.27, 14.51], [2.59, 16.75, 14.85], [3.47, 13.44, 14.85], [3.52, 15.23, 15.19], [4.25, 17.63, 15.23], [2.03, 13.33, 16.12], [4.71, 13.31, 16.34], [4.39, 18.95, 16.38], [5.31, 15.75, 16.52], [2.0, 16.93, 16.71], [4.76, 18.14, 17.91], [1.45, 19.32, 18.1], [2.37, 16.12, 18.24], [3.81, 15.13, 18.29], [0.97, 15.11, 18.5], [2.51, 17.44, 19.4], [3.24, 19.84, 19.44], [4.17, 18.32, 19.78], [5.05, 15.0, 19.78], [5.11, 16.79, 20.12], [0.31, 19.2, 20.16], [3.65, 14.89, 21.08], [0.8, 14.91, 21.27], [2.23, 13.91, 21.25], [1.32, 17.36, 21.5], [3.58, 18.41, 21.64], [0.86, 19.74, 22.83], [4.89, 14.22, 23.01], [3.88, 17.77, 23.28], [5.3, 16.73, 23.38], [2.33, 16.97, 23.55], [4.12, 19.21, 24.21], [1.02, 14.72, 24.46], [2.11, 13.3, 24.49], [1.03, 16.56, 24.88], [0.86, 18.63, 25.52], [3.57, 14.38, 24.77], [5.11, 16.36, 26.09], [2.3, 16.48, 26.17], [3.66, 15.23, 26.32], [2.19, 13.26, 37.76], [0.83, 15.74, 37.86], [4.96, 13.29, 37.84], [3.61, 15.74, 37.88], [2.22, 16.6, 35.37], [3.58, 14.12, 35.43], [4.99, 16.58, 35.43], [0.81, 14.11, 35.43], [4.97, 14.95, 33.04], [0.8, 12.46, 33.04], [2.21, 14.95, 33.04], [3.56, 12.46, 33.04], [2.23, 13.35, 30.75], [0.87, 15.77, 30.66], [5.0, 13.27, 30.64], [3.65, 15.77, 30.69], [2.3, 16.5, 28.31], [3.67, 13.67, 28.28], [5.13, 16.6, 28.04], [0.81, 14.0, 28.29], [4.9, 8.29, 37.76], [3.53, 10.76, 37.86], [2.14, 8.32, 37.84], [0.79, 10.77, 37.88], [4.93, 11.63, 35.37], [0.76, 9.15, 35.43], [2.17, 11.61, 35.43], [3.52, 9.14, 35.43], [2.15, 9.98, 33.04], [3.5, 7.49, 33.04], [4.91, 9.98, 33.04], [0.74, 7.49, 33.04], [4.84, 8.35, 30.63], [3.55, 10.85, 30.5], [2.08, 8.38, 30.73], [0.76, 10.87, 30.74], [5.18, 11.4, 26.27], [0.77, 9.45, 28.52], [1.96, 11.68, 28.37], [3.48, 9.21, 27.99], [2.08, 3.32, 37.76], [0.71, 5.79, 37.86], [4.84, 3.35, 37.84], [3.49, 5.8, 37.88], [2.11, 6.66, 35.37], [3.47, 4.18, 35.43], [4.87, 6.64, 35.43], [0.7, 4.17, 35.43], [4.85, 5.01, 33.04], [0.68, 2.52, 33.04], [2.09, 5.01, 33.04], [3.44, 2.52, 33.04], [2.0, 3.36, 30.53], [0.65, 5.86, 30.67], [4.76, 3.41, 30.42], [3.39, 5.87, 30.65], [1.9, 6.83, 28.4], [3.23, 4.39, 27.89], [4.64, 6.63, 28.19], [0.55, 4.38, 27.96], [5.01, 18.23, 37.76], [3.42, 0.82, 37.86], [2.25, 18.26, 37.84], [0.67, 0.83, 37.88], [4.81, 1.69, 35.37], [0.88, 19.09, 35.43], [2.05, 1.67, 35.43], [3.63, 19.08, 35.43], [2.03, 0.04, 33.04], [3.62, 17.43, 33.04], [4.79, 0.04, 33.04], [0.85, 17.43, 33.04], [5.04, 18.22, 30.6], [3.44, 0.85, 30.62], [2.28, 18.28, 30.62], [0.54, 0.9, 30.73], [4.66, 1.76, 27.99], [0.85, 18.95, 27.38], [1.87, 1.14, 28.56], [3.66, 19.01, 28.15]], "largest_force_eV_per_A": 0.03}, "notes_on_the_results": {"warnings": ["The Fermi level has reached r²SCAN's own conduction band, whose carriers hold it back, so the barriers are less sure. The edges are read just behind the relaxed atoms.", "The joined cell has rearranged, moving an atom of Ge in CaGe₂O₅ by 1.3 Å and an atom of Sc in ScAl₃ by 2.0 Å, and another search could end elsewhere.", "The crystals have begun to react or mix, and the values include that. These atoms have lost at least half of their shortest bonds to their own crystal, and are bonded to the other: 1 O of CaGe₂O₅ (from Ge to Al).", "Alone, the slab of CaGe₂O₅ has rearranged, moving an atom of Ge by 1.7 Å. Its bare levels are that slab's, and the work is measured against it."]}, "run_times": ["structure search with the learned potential PET-MAD and D3 (272 atoms): 1,056 s on 16 vCPUs (Intel Xeon).", "r²SCAN+rVV10 potentials and edges of a bulk crystal in our DFT code (16 atoms): 7 s on 16 vCPUs (AMD EPYC).", "HSE06 band edges of a bulk crystal in our DFT code (16 atoms): 16 s on 16 vCPUs (AMD EPYC).", "r²SCAN+rVV10 relaxation of a slab in our DFT code, 7 runs (80 to 272 atoms): 89 to 2,713 s each on 16 vCPUs (Intel Xeon).", "r²SCAN+rVV10 single point of a slab in our DFT code, 3 runs (272 atoms): 351 to 490 s each on 60 vCPUs (Intel Xeon).", "r²SCAN+rVV10 single point of a slab in our DFT code, 4 runs (80 to 192 atoms): 36 to 405 s each on 16 vCPUs (Intel Xeon)."]}